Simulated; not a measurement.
{"series": "Selective deposition: HfCp(OMe)₃ [(cyclopentadienyl)trimethoxohafnium] on a layer of each inhibitor on bare Ru(0001)", "what_changes": "the inhibitor", "about": "These values are gathered from the members' own records, and the series may have further members that aren't given here. A pair of members is compared in the methods that have both. The methods disagree on it if two put it in opposite orders, each by more than any stated margin, and it's otherwise too close to tell if one is within that margin. Signs are counted likewise. A percentage is null where the mean size is within the margin. Agreement between methods doesn't show that they're right.", "quantities": [{"quantity": "the whole precursor's adsorption energy on the full layer, in eV", "methods_and_checks": ["Plane-wave PAW DFT on slabs in the DFT code. Learned potentials proposed the structures, r²SCAN+rVV10 converged them, and any other method is a single point on those. Energies have no zero-point terms. Each member has the fastest of its searched reactions, by transition-state theory at 250 °C and 10 Pa, so the sort can change along the series. A product can fall back until its by-product leaves, or until a further step uses it up, which is assumed to take a second. An H atom that splits off an arriving molecule on a metal is assumed not to return. The layer is one packing in a small periodic cell, on an ideal slab, and a missing molecule repeats in every cell. A real layer has a range of gaps, and boundaries and dirt, and can spread aside to make room. A co-reactant can also change it, as by hydrolysing a silane's remaining ligands. So these numbers don't say whether a real film grows. No barrier in a layer has been checked against a measurement. Forty cases on layers were searched again, from another seed and with twice the effort. In r²SCAN+rVV10, 76 bound states moved by 0.06 eV on average (5% of the binding), and three were lower by 0.2 to 0.9 eV. 126 reactions' tops moved by 0.15 eV (13% of their mean distance from the gas's level): 12 were lower by 0.2 to 1.3 eV, and 14 higher by 0.2 to 1.0. So the fastest rate at 250 °C moved over a hundredfold on 17 of 75 faces. Both searches share their potentials and their rules for sites, and can miss the same path. These are calculated steps on ideal slabs, and no forecast of whether or where a film grows, even where the methods agree. A rule that we built on such steps called 22 of 50 published cases of selective deposition rightly (44%), where always saying “no selectivity” gets 25."], "members": [{"member": "AcOH [acetic acid]", "r²SCAN+rVV10": -0.55, "rev-vdW-DF2": -0.45, "optB88-vdW": -0.69}, {"member": "BuSH [butanethiol]", "r²SCAN+rVV10": -0.55, "rev-vdW-DF2": -0.45, "optB88-vdW": -0.71}, {"member": "Hacac [acetylacetone (enol)]", "r²SCAN+rVV10": -0.91, "rev-vdW-DF2": -0.75, "optB88-vdW": -1.04}, {"member": "SiMe₂(NMe₂)₂ [bis(dimethylamino)dimethylsilane]", "r²SCAN+rVV10": -0.78, "rev-vdW-DF2": -0.61, "optB88-vdW": -0.91}, {"member": "SiMe₃(NMe₂) [(dimethylamino)trimethylsilane]", "r²SCAN+rVV10": -0.73, "rev-vdW-DF2": -0.6, "optB88-vdW": -0.85}, {"member": "aniline", "r²SCAN+rVV10": -1.18, "rev-vdW-DF2": -0.8, "optB88-vdW": -1.05}], "agreement": {"margin": 0.1, "all methods": {"on_each_member's_sign": {"agree": 6, "disagree": 0}, "on_each_pair's_order": {"agree": 12, "disagree": 0, "too_close_to_tell": 3}}, "rev-vdW-DF2 against r²SCAN+rVV10": {"on_each_member's_sign": {"agree": 6, "disagree": 0}, "on_each_pair's_order": {"agree": 12, "disagree": 0, "too_close_to_tell": 3}, "mean_difference": 0.173, "mean_absolute_difference_as_percent_of_the_mean_size": 22.1, "mean_absolute_difference_in_changes_between_members_as_percent_of_their_mean_size": 38.3}, "optB88-vdW against r²SCAN+rVV10": {"on_each_member's_sign": {"agree": 6, "disagree": 0}, "on_each_pair's_order": {"agree": 12, "disagree": 0, "too_close_to_tell": 3}, "mean_difference": -0.0917, "mean_absolute_difference_as_percent_of_the_mean_size": 17.2, "mean_absolute_difference_in_changes_between_members_as_percent_of_their_mean_size": 35.3}}}, {"quantity": "the energy of the fastest reaction's top on the full layer, from the reactants, in eV", "methods_and_checks": ["Plane-wave PAW DFT on slabs in the DFT code. Learned potentials proposed the structures, r²SCAN+rVV10 converged them, and any other method is a single point on those. Energies have no zero-point terms. Each member has the fastest of its searched reactions, by transition-state theory at 250 °C and 10 Pa, so the sort can change along the series. A product can fall back until its by-product leaves, or until a further step uses it up, which is assumed to take a second. An H atom that splits off an arriving molecule on a metal is assumed not to return. The layer is one packing in a small periodic cell, on an ideal slab, and a missing molecule repeats in every cell. A real layer has a range of gaps, and boundaries and dirt, and can spread aside to make room. A co-reactant can also change it, as by hydrolysing a silane's remaining ligands. So these numbers don't say whether a real film grows. No barrier in a layer has been checked against a measurement. Forty cases on layers were searched again, from another seed and with twice the effort. In r²SCAN+rVV10, 76 bound states moved by 0.06 eV on average (5% of the binding), and three were lower by 0.2 to 0.9 eV. 126 reactions' tops moved by 0.15 eV (13% of their mean distance from the gas's level): 12 were lower by 0.2 to 1.3 eV, and 14 higher by 0.2 to 1.0. So the fastest rate at 250 °C moved over a hundredfold on 17 of 75 faces. Both searches share their potentials and their rules for sites, and can miss the same path. These are calculated steps on ideal slabs, and no forecast of whether or where a film grows, even where the methods agree. A rule that we built on such steps called 22 of 50 published cases of selective deposition rightly (44%), where always saying “no selectivity” gets 25."], "members": [{"member": "AcOH [acetic acid]", "note": "HfCp(OMe)₃ → Hf(C₅H₅)(OMe)₂* + OMe*. Its top is a constrained structure, and no saddle. Somewhere on its path inhibitors have moved across the face, with no barrier calculated for that.", "r²SCAN+rVV10": 3.55, "rev-vdW-DF2": 4.06, "optB88-vdW": 3.71}, {"member": "BuSH [butanethiol]", "note": "HfCp(OMe)₃ → C₈H₁₃HfO₃* + H*, by C–H scission. Its top is a constrained structure, and no saddle. Somewhere on its path inhibitors have moved across the face, with no barrier calculated for that.", "r²SCAN+rVV10": 3.53, "rev-vdW-DF2": 3.89, "optB88-vdW": 3.57}, {"member": "Hacac [acetylacetone (enol)]", "note": "HfCp(OMe)₃ → C₈H₁₃HfO₃* + H*, by C–H scission. Somewhere on its path inhibitors have moved across the face, with no barrier calculated for that.", "r²SCAN+rVV10": 0.06, "rev-vdW-DF2": 0.48, "optB88-vdW": 0.27}, {"member": "SiMe₂(NMe₂)₂ [bis(dimethylamino)dimethylsilane]", "note": "HfCp(OMe)₃ → C₈H₁₃HfO₃* + H*, by C–H scission.", "r²SCAN+rVV10": 0.27, "rev-vdW-DF2": 0.53, "optB88-vdW": 0.27}, {"member": "aniline", "note": "HfCp(OMe)₃ → C₈H₁₃HfO₃* + H*, by C–H scission.", "r²SCAN+rVV10": -0.69, "rev-vdW-DF2": -0.4, "optB88-vdW": -0.39}], "agreement": {"margin": 0.1, "all methods": {"on_each_member's_sign": {"agree": 4, "disagree": 0, "too_close_to_tell": 1}, "on_each_pair's_order": {"agree": 8, "disagree": 0, "too_close_to_tell": 2}}, "rev-vdW-DF2 against r²SCAN+rVV10": {"on_each_member's_sign": {"agree": 4, "disagree": 0, "too_close_to_tell": 1}, "on_each_pair's_order": {"agree": 8, "disagree": 0, "too_close_to_tell": 2}, "mean_difference": 0.368, "mean_absolute_difference_as_percent_of_the_mean_size": 22.7, "mean_absolute_difference_in_changes_between_members_as_percent_of_their_mean_size": 5.3}, "optB88-vdW against r²SCAN+rVV10": {"on_each_member's_sign": {"agree": 4, "disagree": 0, "too_close_to_tell": 1}, "on_each_pair's_order": {"agree": 8, "disagree": 0, "too_close_to_tell": 2}, "mean_difference": 0.142, "mean_absolute_difference_as_percent_of_the_mean_size": 8.8, "mean_absolute_difference_in_changes_between_members_as_percent_of_their_mean_size": 6.4}}}, {"quantity": "the whole precursor's adsorption energy on the layer with one molecule missing, in eV", "methods_and_checks": ["Plane-wave PAW DFT on slabs in the DFT code. Learned potentials proposed the structures, r²SCAN+rVV10 converged them, and any other method is a single point on those. Energies have no zero-point terms. Each member has the fastest of its searched reactions, by transition-state theory at 250 °C and 10 Pa, so the sort can change along the series. A product can fall back until its by-product leaves, or until a further step uses it up, which is assumed to take a second. An H atom that splits off an arriving molecule on a metal is assumed not to return. The layer is one packing in a small periodic cell, on an ideal slab, and a missing molecule repeats in every cell. A real layer has a range of gaps, and boundaries and dirt, and can spread aside to make room. A co-reactant can also change it, as by hydrolysing a silane's remaining ligands. So these numbers don't say whether a real film grows. No barrier in a layer has been checked against a measurement. Forty cases on layers were searched again, from another seed and with twice the effort. In r²SCAN+rVV10, 76 bound states moved by 0.06 eV on average (5% of the binding), and three were lower by 0.2 to 0.9 eV. 126 reactions' tops moved by 0.15 eV (13% of their mean distance from the gas's level): 12 were lower by 0.2 to 1.3 eV, and 14 higher by 0.2 to 1.0. So the fastest rate at 250 °C moved over a hundredfold on 17 of 75 faces. Both searches share their potentials and their rules for sites, and can miss the same path. These are calculated steps on ideal slabs, and no forecast of whether or where a film grows, even where the methods agree. A rule that we built on such steps called 22 of 50 published cases of selective deposition rightly (44%), where always saying “no selectivity” gets 25."], "members": [{"member": "AcOH [acetic acid]", "r²SCAN+rVV10": -0.88, "rev-vdW-DF2": -0.64, "optB88-vdW": -0.96}, {"member": "BuSH [butanethiol]", "r²SCAN+rVV10": -0.73, "rev-vdW-DF2": -0.54, "optB88-vdW": -0.93}, {"member": "Hacac [acetylacetone (enol)]", "r²SCAN+rVV10": -1.21, "rev-vdW-DF2": -0.79, "optB88-vdW": -1.11}, {"member": "SiMe₂(NMe₂)₂ [bis(dimethylamino)dimethylsilane]", "r²SCAN+rVV10": -1.68, "rev-vdW-DF2": -1.34, "optB88-vdW": -1.33}, {"member": "SiMe₃(NMe₂) [(dimethylamino)trimethylsilane]", "r²SCAN+rVV10": -2.44, "rev-vdW-DF2": -1.84, "optB88-vdW": -2.07}, {"member": "aniline", "r²SCAN+rVV10": -1.94, "rev-vdW-DF2": -1.37, "optB88-vdW": -1.54}], "agreement": {"margin": 0.1, "all methods": {"on_each_member's_sign": {"agree": 6, "disagree": 0}, "on_each_pair's_order": {"agree": 13, "disagree": 0, "too_close_to_tell": 2}}, "rev-vdW-DF2 against r²SCAN+rVV10": {"on_each_member's_sign": {"agree": 6, "disagree": 0}, "on_each_pair's_order": {"agree": 13, "disagree": 0, "too_close_to_tell": 2}, "mean_difference": 0.393, "mean_absolute_difference_as_percent_of_the_mean_size": 26.6, "mean_absolute_difference_in_changes_between_members_as_percent_of_their_mean_size": 25.6}, "optB88-vdW against r²SCAN+rVV10": {"on_each_member's_sign": {"agree": 6, "disagree": 0}, "on_each_pair's_order": {"agree": 14, "disagree": 0, "too_close_to_tell": 1}, "mean_difference": 0.157, "mean_absolute_difference_as_percent_of_the_mean_size": 16.9, "mean_absolute_difference_in_changes_between_members_as_percent_of_their_mean_size": 37.7}}}, {"quantity": "the energy of the fastest reaction's top on the layer with one molecule missing, from the reactants, in eV", "methods_and_checks": ["Plane-wave PAW DFT on slabs in the DFT code. Learned potentials proposed the structures, r²SCAN+rVV10 converged them, and any other method is a single point on those. Energies have no zero-point terms. Each member has the fastest of its searched reactions, by transition-state theory at 250 °C and 10 Pa, so the sort can change along the series. A product can fall back until its by-product leaves, or until a further step uses it up, which is assumed to take a second. An H atom that splits off an arriving molecule on a metal is assumed not to return. The layer is one packing in a small periodic cell, on an ideal slab, and a missing molecule repeats in every cell. A real layer has a range of gaps, and boundaries and dirt, and can spread aside to make room. A co-reactant can also change it, as by hydrolysing a silane's remaining ligands. So these numbers don't say whether a real film grows. No barrier in a layer has been checked against a measurement. Forty cases on layers were searched again, from another seed and with twice the effort. In r²SCAN+rVV10, 76 bound states moved by 0.06 eV on average (5% of the binding), and three were lower by 0.2 to 0.9 eV. 126 reactions' tops moved by 0.15 eV (13% of their mean distance from the gas's level): 12 were lower by 0.2 to 1.3 eV, and 14 higher by 0.2 to 1.0. So the fastest rate at 250 °C moved over a hundredfold on 17 of 75 faces. Both searches share their potentials and their rules for sites, and can miss the same path. These are calculated steps on ideal slabs, and no forecast of whether or where a film grows, even where the methods agree. A rule that we built on such steps called 22 of 50 published cases of selective deposition rightly (44%), where always saying “no selectivity” gets 25."], "members": [{"member": "AcOH [acetic acid]", "note": "HfCp(OMe)₃ → C₈H₁₃HfO₃* + H*, by C–H scission.", "r²SCAN+rVV10": 0.68, "rev-vdW-DF2": 1.05, "optB88-vdW": 0.82}, {"member": "BuSH [butanethiol]", "note": "HfCp(OMe)₃ → C₈H₁₃HfO₃* + H*, by C–H scission.", "r²SCAN+rVV10": 0.65, "rev-vdW-DF2": 1.03, "optB88-vdW": 0.68}, {"member": "Hacac [acetylacetone (enol)]", "note": "HfCp(OMe)₃ → C₈H₁₃HfO₃* + H*, by C–H scission. Somewhere on its path other bonds changed too, or an inhibitor was pushed up.", "r²SCAN+rVV10": -0.7, "rev-vdW-DF2": -0.2, "optB88-vdW": -0.31}, {"member": "SiMe₂(NMe₂)₂ [bis(dimethylamino)dimethylsilane]", "note": "HfCp(OMe)₃ → C₈H₁₃HfO₃* + H*, by C–H scission.", "r²SCAN+rVV10": -1.12, "rev-vdW-DF2": -0.55, "optB88-vdW": -0.62}, {"member": "SiMe₃(NMe₂) [(dimethylamino)trimethylsilane]", "note": "HfCp(OMe)₃ → C₈H₁₃HfO₃* + H*, by C–H scission.", "r²SCAN+rVV10": -1.94, "rev-vdW-DF2": -1.34, "optB88-vdW": -1.46}, {"member": "aniline", "note": "HfCp(OMe)₃ → C₈H₁₃HfO₃* + H*, by C–H scission.", "r²SCAN+rVV10": -1.69, "rev-vdW-DF2": -1.03, "optB88-vdW": -1.01}], "agreement": {"margin": 0.1, "all methods": {"on_each_member's_sign": {"agree": 6, "disagree": 0}, "on_each_pair's_order": {"agree": 14, "disagree": 0, "too_close_to_tell": 1}}, "rev-vdW-DF2 against r²SCAN+rVV10": {"on_each_member's_sign": {"agree": 6, "disagree": 0}, "on_each_pair's_order": {"agree": 14, "disagree": 0, "too_close_to_tell": 1}, "mean_difference": 0.513, "mean_absolute_difference_as_percent_of_the_mean_size": 45.4, "mean_absolute_difference_in_changes_between_members_as_percent_of_their_mean_size": 10.6}, "optB88-vdW against r²SCAN+rVV10": {"on_each_member's_sign": {"agree": 6, "disagree": 0}, "on_each_pair's_order": {"agree": 14, "disagree": 0, "too_close_to_tell": 1}, "mean_difference": 0.37, "mean_absolute_difference_as_percent_of_the_mean_size": 32.7, "mean_absolute_difference_in_changes_between_members_as_percent_of_their_mean_size": 21.5}}}]}